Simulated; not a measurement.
{"material": "I4/mmm MoSi₂(001) on I4₁/a BaWO₄(001)", "family": "metals on semiconductors and insulators", "design": {"substrate": "BaWO4", "film": "MoSi2", "fit": 1}, "method": "One abrupt interface between two stoichiometric slabs in vacuum, at 0 K, with the film strained to the substrate. Each crystal was relaxed beforehand in r²SCAN+rVV10 in VASP. The learned potential PET-MAD ranked its faces and endings, and with D3 chose the arrangement, and but for a ferromagnet set the film's thinning and inner displacements and each slab's far face, which DFT holds as they are. r²SCAN+rVV10 in our DFT code (PAW, 480 eV, dipole correction) relaxed up to 6 Å on each side of the interface, and the same atoms of each slab alone, for up to three pairs of endings. The values are those of the pair with the highest work of separation less what its two cuts cost in the potential. Band edges are those of the unstrained bulk crystals in HSE06, plus any spin–orbit shift from r²SCAN in VASP, lined up by the atoms' potentials in each slab's middle, and followed to the interface along any field there.", "check_against_measurements": {"summary": "The barriers were compared with published measurements on 249 pairs, whatever face was measured and with a pair's two barriers related by its measured gap, and were 0.45 eV off for electrons and 0.53 for holes (root mean square), with the largest misses on wide gaps. Their differences between two substrates under one metal beat predicting none, though for electrons only narrowly without the gaps of over 5 eV, but those between two metals on one substrate didn't: they were 0.44 eV off against 0.38, though 70% of those measured at 0.2 eV or more had the right sign. The works were compared with those of 62 pairs, mostly from liquid drops on ceramics or glass and then raised by 28% (the median by which the solid metals' calculated surface energies exceed their liquids' measured surface tensions), and were 0.76 J/m² too high on average, most of all on nitrides, SiC and diamond, and their differences were worse than predicting none (1.04 against 0.54 J/m²). The dipole is unchecked. Where two metals' barriers were calculated to differ by 0.65 eV or more, the measured difference was typically a third of that, so a ranking of metals is the calculation's, and may not hold in real contacts. The 25 electron barriers that were calculated at 0.6 eV or less, with 1.5 eV or more for holes, were 0.5 eV too low on average. About a fifth of the library was added after this comparison: most of its magnets, ordered alloys and semimetals, every crystal of over 24 atoms, and those with Pr, Nd or a noble gas. Eleven electron barriers with those metals, seven of them Cr's, were then 0.77 eV off, or 0.43 without Cr on BN, which was 2.2 eV too low. Three more were stopped unfinished.", "properties": {"electron barrier": {"bar": "missed, with an error in a change of substrate of 0.63 eV, against a bar of 0.40 and 1.31 for predicting no change", "least_change_taken_as_resolved": "0.65 eV"}, "hole barrier": {"bar": "missed, with an error in a change of substrate of 0.80 eV, against a bar of 0.40 and 1.71 for predicting no change", "least_change_taken_as_resolved": "0.8 eV"}}, "failed": {"a barrier's change between two metals on one substrate": "an error of 0.44 eV, against a bar of 0.40 and 0.38 for predicting no change", "work of separation": "an error in a change of 1.04 J/m², against a bar of 0.45 and 0.54 for predicting no change"}}, "known_limit": "Against measurements of liquid metals on crystals with a gap, this method's works of separation did worse than predicting no change. They are those of ideal, clean faces, and can be many times the measured ones, above all on diamond, SiC and nitrides. Our DFT code often warns that a k-mesh, which is shifted off Γ, lacks the crystal's symmetry. For 107 bulk crystals with that warning, the HSE06 gaps were within 0.1 eV of VASP's. Its effect on the slabs is untested.", "warnings": ["Nothing tests whether the two crystals would react, or whether this interface could be grown. Other faces, endings or oxygen contents can give very different values."], "caution": "Some of these results are doubtful; see the notes after them.", "substrate": {"formula": "BaWO4", "space_group": "I4_1/a", "lattice_lengths_A": [5.609, 5.609, 12.56], "face": "(001)", "cells_in_the_ending": 1, "outer_planes_before_relaxing": "O₂, BaW at 1.0 Å, O₂ at 2.0 Å", "hse06_gap_eV": 6.22, "spin_orbit_coupling_included": true, "bare_ionisation_energy_eV": 8.03, "bare_electron_affinity_eV": 1.81}, "film": {"formula": "MoSi2", "space_group": "I4/mmm", "lattice_lengths_A": [3.198, 3.198, 7.817], "face": "(001)", "cells_in_the_ending": 1, "outer_planes_before_relaxing": "Si, Mo at 1.3 Å, Si at 2.6 Å", "bare_work_function_eV": 4.63}, "fit": "13 cells of MoSi₂(001) on 4 of BaWO₄(001), with [2-30] along [100], in 125.8 Å² and 261 atoms; the film is strained by −2.7% and −2.7% in the plane and +1.5% along its normal", "values": {"electron_barrier_eV": 1.53, "hole_barrier_eV": 4.68, "work_of_separation_J_per_m2": 0.95, "shortest_distance_across_A": 1.67, "interface_dipole_eV": 1.28}, "standard_errors": {}, "definitions": {"electron_barrier_eV": "The substrate's conduction edge less the Fermi level.", "hole_barrier_eV": "The Fermi level less the substrate's valence edge.", "work_of_separation_J_per_m2": "The energy to part the interface into two relaxed slabs, with the film still strained.", "shortest_distance_across_A": "The shortest distance between an atom of the substrate and one of the film.", "interface_dipole_eV": "How far joining raises the film's levels against the substrate's, from where a common vacuum level puts them."}, "search": ["the learned potential PET-MAD, with D3's dispersion, relaxed 32 placings, and has a work of separation of 0.94 J/m² for this one", "BaWO₄ ends, before relaxing and in one cell of its face, in O₂, BaW at 1.0 Å, O₂ at 2.0 Å", "MoSi₂ ends, before relaxing and in one cell of its face, in Si, Mo at 1.3 Å, Si at 2.6 Å"], "other_endings": [], "bonding": "shortest distance across 1.67 Å (Si–O, the film's atom first); contacts within 1.17 times their covalent radii and 0.7 Å of both atoms' shortest: Si–O 4.8 per nm² at 1.67–1.79 Å, Si–W 2.4 per nm² at 2.76–3.02 Å, Si–Ba 4.8 per nm² at 3.17–3.72 Å, Mo–W 0.8 per nm² at 3.60 Å", "structure": {"cell_A": [[11.218, 0.0, 0.0], [0.0, 11.218, 0.0], [0.0, 0.0, 43.2]], "symbols": "O O Ba W O O O O Ba W O O O O Ba W O O O O Ba W O O O O Ba W O O O O Ba W O O O O Ba W O O O O Ba W O O O O Ba W O O O O Ba W O O O O Ba W O O O O Ba W O O O O Ba W O O O O Ba W O O O O Ba W O O O O Ba W O O O O Ba W O O O O Ba W O O O O Ba W O O O O Ba W O O O O Ba W O O O O Ba W O O O O Ba W O O O O Ba W O O Si Mo Si Si Mo Si Si Mo Si Si Mo Si Si Mo Si Si Mo Si Si Mo Si Si Mo Si Si Mo Si Si Mo Si Si Mo Si Si Mo Si Si Mo Si Si Mo Si Si Mo Si Si Mo Si Si Mo Si Si Mo Si Si Mo Si Si Mo Si Si Mo Si Si Mo Si Si Mo Si Si Mo Si Si Mo Si Si Mo Si Si Mo Si Si Mo Si Si Mo Si Si Mo Si Si Mo Si Si Mo Si Si Mo Si Si Mo Si Si Mo Si Si Mo Si Si Mo Si Si Mo Si Si Mo Si", "substrate_atoms": 144, "positions_from_the_learned_potential_A": [[1.21, 3.6, 6.57], [4.38, 2.01, 6.57], [2.81, 11.22, 7.49], [11.21, 2.8, 7.58], [4.8, 4.11, 8.52], [0.81, 1.49, 8.51], [3.53, 1.51, 9.65], [2.08, 4.1, 9.65], [0.0, 0.0, 10.64], [2.81, 2.8, 10.64], [1.51, 2.09, 11.64], [4.1, 3.52, 11.64], [4.1, 0.72, 12.78], [1.51, 4.89, 12.78], [0.0, 2.8, 13.78], [2.8, 0.0, 13.78], [2.09, 1.3, 14.78], [3.52, 4.31, 14.78], [0.72, 4.31, 15.92], [4.89, 1.3, 15.92], [2.8, 2.8, 16.92], [0.0, 0.0, 16.92], [4.31, 4.89, 17.92], [1.3, 0.72, 17.92], [1.3, 3.52, 19.06], [4.31, 2.09, 19.06], [2.81, 11.21, 20.0], [0.0, 2.8, 20.04], [4.82, 4.14, 20.99], [0.74, 1.51, 21.01], [3.02, 1.49, 22.94], [2.4, 4.19, 22.86], [0.52, 0.02, 23.27], [2.68, 2.86, 24.01], [0.85, 2.47, 24.5], [4.48, 3.25, 24.54], [1.21, 9.21, 6.57], [4.38, 7.62, 6.57], [2.81, 5.61, 7.49], [11.21, 8.41, 7.58], [4.8, 9.71, 8.52], [0.81, 7.1, 8.51], [3.53, 7.12, 9.65], [2.08, 9.71, 9.65], [0.0, 5.61, 10.64], [2.81, 8.41, 10.64], [1.51, 7.7, 11.64], [4.1, 9.13, 11.64], [4.1, 6.33, 12.78], [1.51, 10.5, 12.78], [0.0, 8.41, 13.78], [2.8, 5.61, 13.78], [2.09, 6.9, 14.78], [3.52, 9.92, 14.78], [0.72, 9.92, 15.92], [4.89, 6.9, 15.92], [2.8, 8.41, 16.92], [0.0, 5.61, 16.92], [4.31, 10.5, 17.92], [1.3, 6.33, 17.92], [1.3, 9.13, 19.06], [4.31, 7.7, 19.06], [2.76, 5.64, 20.0], [11.2, 8.43, 20.03], [4.93, 9.81, 20.92], [0.68, 7.13, 21.03], [2.76, 6.91, 22.8], [2.81, 9.92, 22.63], [0.19, 5.66, 23.2], [3.11, 8.44, 23.64], [1.49, 8.96, 24.62], [4.89, 8.47, 23.58], [6.82, 3.6, 6.57], [9.99, 2.01, 6.57], [8.41, 11.22, 7.49], [5.61, 2.8, 7.58], [10.4, 4.11, 8.52], [6.42, 1.49, 8.51], [9.14, 1.51, 9.65], [7.68, 4.1, 9.65], [5.61, 0.0, 10.64], [8.41, 2.8, 10.64], [7.12, 2.09, 11.64], [9.71, 3.52, 11.64], [9.71, 0.72, 12.78], [7.12, 4.89, 12.78], [5.61, 2.8, 13.78], [8.41, 0.0, 13.78], [7.7, 1.3, 14.78], [9.13, 4.31, 14.78], [6.33, 4.31, 15.92], [10.5, 1.3, 15.92], [8.41, 2.8, 16.92], [5.61, 0.0, 16.92], [9.92, 4.89, 17.92], [6.9, 0.72, 17.92], [6.9, 3.52, 19.06], [9.92, 2.09, 19.06], [8.41, 0.05, 20.04], [5.59, 2.83, 20.04], [10.57, 4.1, 21.1], [6.24, 1.56, 21.12], [9.3, 1.71, 22.41], [7.41, 3.93, 22.34], [5.36, 11.17, 23.16], [8.3, 2.8, 23.36], [7.28, 1.72, 24.46], [9.21, 3.91, 24.5], [6.82, 9.21, 6.57], [9.99, 7.62, 6.57], [8.41, 5.61, 7.49], [5.61, 8.41, 7.58], [10.4, 9.71, 8.52], [6.42, 7.1, 8.51], [9.14, 7.12, 9.65], [7.68, 9.71, 9.65], [5.61, 5.61, 10.64], [8.41, 8.41, 10.64], [7.12, 7.7, 11.64], [9.71, 9.13, 11.64], [9.71, 6.33, 12.78], [7.12, 10.5, 12.78], [5.61, 8.41, 13.78], [8.41, 5.61, 13.78], [7.7, 6.9, 14.78], [9.13, 9.92, 14.78], [6.33, 9.92, 15.92], [10.5, 6.9, 15.92], [8.41, 8.41, 16.92], [5.61, 5.61, 16.92], [9.92, 10.5, 17.92], [6.9, 6.33, 17.92], [6.9, 9.13, 19.06], [9.92, 7.7, 19.06], [8.39, 5.6, 20.03], [5.61, 8.43, 20.03], [10.53, 9.76, 21.01], [6.22, 7.14, 21.11], [9.06, 7.02, 22.22], [7.74, 9.81, 22.2], [5.24, 5.64, 23.17], [8.72, 8.57, 23.04], [7.88, 8.22, 24.6], [10.25, 9.17, 23.6], [6.45, 5.81, 36.63], [6.88, 3.65, 35.32], [6.45, 5.8, 34.07], [6.01, 7.96, 32.75], [6.44, 5.8, 31.46], [6.88, 3.65, 30.15], [6.44, 5.8, 28.82], [6.9, 3.66, 27.57], [6.48, 5.81, 26.21], [10.76, 6.67, 36.63], [11.19, 4.51, 35.32], [10.76, 6.67, 34.07], [10.33, 8.83, 32.75], [10.76, 6.67, 31.46], [11.2, 4.51, 30.15], [10.75, 6.66, 28.83], [0.0, 4.51, 27.56], [10.72, 6.69, 26.23], [8.17, 8.39, 36.63], [8.6, 6.24, 35.32], [8.17, 8.39, 34.07], [7.74, 10.55, 32.75], [8.17, 8.39, 31.46], [8.6, 6.23, 30.15], [8.15, 8.39, 28.86], [8.6, 6.22, 27.59], [8.09, 8.34, 26.3], [3.86, 7.53, 36.63], [4.29, 5.37, 35.32], [3.86, 7.53, 34.07], [3.42, 9.69, 32.75], [3.86, 7.53, 31.46], [4.29, 5.38, 30.15], [3.83, 7.53, 28.85], [4.29, 5.39, 27.56], [3.74, 7.55, 26.15], [1.27, 9.26, 36.63], [1.7, 7.1, 35.32], [1.27, 9.26, 34.07], [0.84, 0.2, 32.75], [1.27, 9.26, 31.46], [1.69, 7.09, 30.16], [1.26, 9.26, 28.85], [1.68, 7.07, 27.61], [1.27, 9.17, 26.27], [9.9, 10.98, 36.63], [10.33, 8.82, 35.32], [9.9, 10.98, 34.07], [9.47, 1.92, 32.75], [9.9, 10.98, 31.46], [10.32, 8.82, 30.15], [9.9, 10.98, 28.8], [10.3, 8.82, 27.57], [9.87, 11.0, 26.21], [7.31, 1.49, 36.63], [7.74, 10.55, 35.32], [7.31, 1.49, 34.07], [6.88, 3.65, 32.75], [7.31, 1.49, 31.46], [7.74, 10.55, 30.15], [7.32, 1.5, 28.84], [7.74, 10.56, 27.56], [7.31, 1.53, 26.25], [5.59, 10.12, 36.63], [6.01, 7.96, 35.32], [5.58, 10.12, 34.07], [5.15, 1.06, 32.75], [5.58, 10.12, 31.46], [6.0, 7.96, 30.15], [5.58, 10.13, 28.83], [5.96, 7.95, 27.59], [5.58, 10.08, 26.29], [3.0, 0.63, 36.63], [3.42, 9.69, 35.32], [2.99, 0.63, 34.07], [2.56, 2.78, 32.75], [2.99, 0.63, 31.46], [3.42, 9.69, 30.15], [2.99, 0.63, 28.81], [3.42, 9.69, 27.58], [3.0, 0.64, 26.16], [0.41, 2.35, 36.63], [0.84, 0.2, 35.32], [0.4, 2.35, 34.07], [11.19, 4.51, 32.75], [0.4, 2.35, 31.46], [0.84, 0.2, 30.14], [0.42, 2.35, 28.84], [0.84, 0.19, 27.53], [0.5, 2.39, 26.22], [9.04, 4.08, 36.63], [9.47, 1.92, 35.32], [9.03, 4.08, 34.07], [8.6, 6.24, 32.75], [9.03, 4.08, 31.46], [9.47, 1.92, 30.15], [9.05, 4.07, 28.86], [9.49, 1.93, 27.55], [9.1, 4.08, 26.27], [4.72, 3.22, 36.63], [5.15, 1.06, 35.32], [4.72, 3.22, 34.07], [4.29, 5.37, 32.75], [4.72, 3.22, 31.46], [5.15, 1.06, 30.14], [4.73, 3.22, 28.85], [5.16, 1.07, 27.55], [4.73, 3.25, 26.26], [2.13, 4.94, 36.63], [2.56, 2.78, 35.32], [2.13, 4.94, 34.07], [1.7, 7.1, 32.75], [2.13, 4.94, 31.46], [2.57, 2.78, 30.16], [2.15, 4.93, 28.83], [2.59, 2.79, 27.57], [2.18, 4.93, 26.16]], "relaxed_positions_A": [[1.21, 3.6, 6.57], [4.38, 2.01, 6.57], [2.81, 11.22, 7.49], [11.21, 2.8, 7.58], [4.8, 4.11, 8.52], [0.81, 1.49, 8.51], [3.53, 1.51, 9.65], [2.08, 4.1, 9.65], [0.0, 0.0, 10.64], [2.81, 2.8, 10.64], [1.51, 2.09, 11.64], [4.1, 3.52, 11.64], [4.1, 0.72, 12.78], [1.51, 4.89, 12.78], [0.0, 2.8, 13.78], [2.8, 0.0, 13.78], [2.09, 1.3, 14.78], [3.52, 4.31, 14.78], [0.72, 4.31, 15.92], [4.89, 1.3, 15.92], [2.8, 2.8, 16.92], [0.0, 0.0, 16.92], [4.31, 4.89, 17.92], [1.3, 0.72, 17.92], [1.3, 3.52, 19.06], [4.31, 2.09, 19.06], [2.81, 11.23, 20.1], [-0.0, 2.81, 20.05], [4.83, 4.15, 20.97], [0.72, 1.5, 21.01], [3.06, 1.52, 22.78], [2.36, 4.12, 22.7], [0.52, 0.0, 23.27], [2.68, 2.86, 23.94], [0.84, 2.46, 24.44], [4.49, 3.23, 24.48], [1.21, 9.21, 6.57], [4.38, 7.62, 6.57], [2.81, 5.61, 7.49], [11.21, 8.41, 7.58], [4.8, 9.71, 8.52], [0.81, 7.1, 8.51], [3.53, 7.12, 9.65], [2.08, 9.71, 9.65], [0.0, 5.61, 10.64], [2.81, 8.41, 10.64], [1.51, 7.7, 11.64], [4.1, 9.13, 11.64], [4.1, 6.33, 12.78], [1.51, 10.5, 12.78], [0.0, 8.41, 13.78], [2.8, 5.61, 13.78], [2.09, 6.9, 14.78], [3.52, 9.92, 14.78], [0.72, 9.92, 15.92], [4.89, 6.9, 15.92], [2.8, 8.41, 16.92], [0.0, 5.61, 16.92], [4.31, 10.5, 17.92], [1.3, 6.33, 17.92], [1.3, 9.13, 19.06], [4.31, 7.7, 19.06], [2.75, 5.62, 20.1], [11.2, 8.43, 20.04], [4.93, 9.83, 20.91], [0.68, 7.14, 21.03], [2.78, 6.87, 22.75], [2.73, 9.92, 22.57], [0.25, 5.65, 23.23], [3.1, 8.42, 23.57], [1.46, 8.91, 24.57], [4.87, 8.49, 23.48], [6.82, 3.6, 6.57], [9.99, 2.01, 6.57], [8.41, 11.22, 7.49], [5.61, 2.8, 7.58], [10.4, 4.11, 8.52], [6.42, 1.49, 8.51], [9.14, 1.51, 9.65], [7.68, 4.1, 9.65], [5.61, 0.0, 10.64], [8.41, 2.8, 10.64], [7.12, 2.09, 11.64], [9.71, 3.52, 11.64], [9.71, 0.72, 12.78], [7.12, 4.89, 12.78], [5.61, 2.8, 13.78], [8.41, 0.0, 13.78], [7.7, 1.3, 14.78], [9.13, 4.31, 14.78], [6.33, 4.31, 15.92], [10.5, 1.3, 15.92], [8.41, 2.8, 16.92], [5.61, 0.0, 16.92], [9.92, 4.89, 17.92], [6.9, 0.72, 17.92], [6.9, 3.52, 19.06], [9.92, 2.09, 19.06], [8.41, 0.06, 20.09], [5.59, 2.84, 20.05], [10.57, 4.12, 21.09], [6.22, 1.56, 21.14], [9.26, 1.71, 22.27], [7.41, 3.98, 22.24], [5.28, 11.2, 23.21], [8.28, 2.8, 23.24], [7.3, 1.76, 24.42], [9.2, 3.82, 24.46], [6.82, 9.21, 6.57], [9.99, 7.62, 6.57], [8.41, 5.61, 7.49], [5.61, 8.41, 7.58], [10.4, 9.71, 8.52], [6.42, 7.1, 8.51], [9.14, 7.12, 9.65], [7.68, 9.71, 9.65], [5.61, 5.61, 10.64], [8.41, 8.41, 10.64], [7.12, 7.7, 11.64], [9.71, 9.13, 11.64], [9.71, 6.33, 12.78], [7.12, 10.5, 12.78], [5.61, 8.41, 13.78], [8.41, 5.61, 13.78], [7.7, 6.9, 14.78], [9.13, 9.92, 14.78], [6.33, 9.92, 15.92], [10.5, 6.9, 15.92], [8.41, 8.41, 16.92], [5.61, 5.61, 16.92], [9.92, 10.5, 17.92], [6.9, 6.33, 17.92], [6.9, 9.13, 19.06], [9.92, 7.7, 19.06], [8.38, 5.61, 20.1], [5.6, 8.44, 20.04], [10.54, 9.76, 21.02], [6.23, 7.15, 21.11], [9.12, 7.08, 22.16], [7.68, 9.76, 22.13], [5.23, 5.66, 23.19], [8.67, 8.57, 23.03], [7.76, 8.15, 24.55], [10.11, 9.28, 23.66], [6.44, 5.79, 36.62], [6.87, 3.63, 35.31], [6.44, 5.78, 34.06], [6.01, 7.94, 32.74], [6.44, 5.79, 31.45], [6.88, 3.63, 30.12], [6.43, 5.76, 28.78], [6.89, 3.6, 27.52], [6.55, 5.67, 26.08], [10.76, 6.65, 36.62], [11.19, 4.49, 35.31], [10.75, 6.65, 34.06], [10.32, 8.81, 32.74], [10.75, 6.65, 31.45], [11.2, 4.5, 30.12], [10.72, 6.66, 28.78], [-0.01, 4.5, 27.51], [10.62, 6.71, 26.1], [8.17, 8.37, 36.62], [8.6, 6.22, 35.31], [8.17, 8.37, 34.06], [7.73, 10.53, 32.74], [8.16, 8.37, 31.45], [8.59, 6.22, 30.13], [8.14, 8.37, 28.82], [8.59, 6.19, 27.54], [8.1, 8.28, 26.23], [3.85, 7.51, 36.62], [4.28, 5.35, 35.31], [3.85, 7.51, 34.06], [3.42, 9.67, 32.74], [3.85, 7.51, 31.45], [4.28, 5.36, 30.11], [3.8, 7.52, 28.78], [4.29, 5.38, 27.5], [3.72, 7.52, 26.1], [1.26, 9.24, 36.62], [1.69, 7.08, 35.31], [1.26, 9.24, 34.06], [0.83, 0.18, 32.74], [1.26, 9.24, 31.45], [1.68, 7.07, 30.11], [1.25, 9.22, 28.8], [1.64, 7.04, 27.54], [1.21, 9.14, 26.21], [9.89, 10.96, 36.62], [10.32, 8.8, 35.31], [9.89, 10.96, 34.06], [9.46, 1.9, 32.74], [9.89, 10.96, 31.45], [10.32, 8.82, 30.11], [9.9, 10.99, 28.75], [10.29, 8.82, 27.54], [9.86, 11.09, 26.09], [7.3, 1.47, 36.62], [7.73, 10.53, 35.31], [7.3, 1.47, 34.06], [6.87, 3.63, 32.74], [7.3, 1.47, 31.45], [7.74, 10.53, 30.11], [7.32, 1.46, 28.81], [7.77, 10.55, 27.46], [7.34, 1.48, 26.19], [5.58, 10.1, 36.62], [6.01, 7.94, 35.31], [5.58, 10.1, 34.06], [5.14, 1.04, 32.74], [5.58, 10.1, 31.45], [5.99, 7.93, 30.11], [5.58, 10.09, 28.77], [5.97, 7.89, 27.55], [5.56, 10.03, 26.25], [2.99, 0.61, 36.62], [3.42, 9.67, 35.31], [2.99, 0.61, 34.06], [2.56, 2.76, 32.74], [2.99, 0.61, 31.45], [3.42, 9.67, 30.1], [2.99, 0.6, 28.75], [3.4, 9.67, 27.5], [3.01, 0.73, 26.06], [0.4, 2.33, 36.62], [0.83, 0.18, 35.31], [0.4, 2.33, 34.06], [11.18, 4.49, 32.74], [0.4, 2.33, 31.45], [0.83, 0.18, 30.1], [0.42, 2.34, 28.8], [0.82, 0.18, 27.44], [0.55, 2.38, 26.16], [9.03, 4.06, 36.62], [9.46, 1.9, 35.31], [9.03, 4.06, 34.06], [8.6, 6.22, 32.74], [9.03, 4.06, 31.45], [9.47, 1.9, 30.11], [9.04, 4.07, 28.83], [9.47, 1.96, 27.54], [9.08, 4.13, 26.21], [4.72, 3.2, 36.62], [5.14, 1.04, 35.31], [4.71, 3.2, 34.06], [4.28, 5.35, 32.74], [4.71, 3.2, 31.45], [5.14, 1.04, 30.1], [4.73, 3.2, 28.81], [5.16, 1.05, 27.5], [4.68, 3.26, 26.19], [2.13, 4.92, 36.62], [2.56, 2.76, 35.31], [2.12, 4.92, 34.06], [1.69, 7.08, 32.74], [2.12, 4.92, 31.45], [2.56, 2.76, 30.12], [2.15, 4.91, 28.78], [2.59, 2.78, 27.53], [2.21, 4.84, 26.04]], "largest_force_eV_per_A": 0.064}, "notes_on_the_results": {"warnings": ["The interface has rearranged, moving an atom of O in BaWO₄ by 1.3 Å. The work includes that, and another search could end elsewhere."]}, "run_times": ["structure search with the learned potential PET-MAD and D3 (261 atoms): 430 s on 16 vCPUs (Intel Xeon).", "r²SCAN+rVV10 potentials and edges of a bulk crystal in our DFT code (12 atoms): 6 s on 16 vCPUs (AMD EPYC).", "HSE06 band edges of a bulk crystal in our DFT code (12 atoms): 25 s on 16 vCPUs (Intel Xeon).", "r²SCAN+rVV10 relaxation of a slab in our DFT code, 3 runs (117 to 261 atoms): 165 to 1,453 s each on 16 vCPUs (AMD EPYC).", "r²SCAN+rVV10 single point of a slab in our DFT code (261 atoms): 638 s on 60 vCPUs (Intel Xeon).", "r²SCAN+rVV10 single point of a slab in our DFT code, 2 runs (117 to 144 atoms): 46 to 266 s each on 16 vCPUs (AMD EPYC, Intel Xeon)."]}